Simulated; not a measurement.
{"series": "Ordered monolayers: R–COOH → RCOO* + H*; bare monoclinic HfO₂(-111); 2.29 molecules per nm²", "what_changes": "the tail", "about": "These values are gathered from the members' own records, and the series may have further members that aren't given here. A pair of members is compared in the methods that have both. The methods disagree on it if two put it in opposite orders, each by more than any stated margin, and it's otherwise too close to tell if one is within that margin. Signs are counted likewise. A percentage is null where the mean size is within the margin. Agreement between methods doesn't show that they're right.", "quantities": [{"quantity": "the energy of the equation, per molecule, in eV", "methods_and_checks": ["Plane-wave PAW DFT in VASP 6.6.1, at 0 K with no vibrations. rev-vdW-DF2 relaxed the structures, and r²SCAN+rVV10, optB88-vdW and BEEF-vdW are single points on those. These calculations missed our marks against measured monolayers, as their changes of work function are off by 69 to 87%, mostly too negative, and their energies are unchecked. A second, harder search of 55 random layers found a packing over 0.1 eV lower for 3 of them, by up to 0.3 eV (16%). It moved their changes of work function, which depend strongly on the packing, by about 0.14 eV (12%) on average, and by up to 1.6 eV."], "members": [{"member": "R = ethyl", "rev-vdW-DF2": -2.66, "r²SCAN+rVV10": -2.96, "optB88-vdW": -2.81, "BEEF-vdW": -2.25}, {"member": "R = butyl", "rev-vdW-DF2": -2.91, "r²SCAN+rVV10": -3.22, "optB88-vdW": -3.14, "BEEF-vdW": -2.43}, {"member": "R = 1H,1H,2H,2H-perfluorohexyl", "rev-vdW-DF2": -2.96, "r²SCAN+rVV10": -3.35, "optB88-vdW": -3.29, "BEEF-vdW": -2.62}, {"member": "R = pentafluorophenyl", "rev-vdW-DF2": -2.87, "r²SCAN+rVV10": -3.22, "optB88-vdW": -3.06, "BEEF-vdW": -2.5}, {"member": "R = phenyl", "rev-vdW-DF2": -2.73, "r²SCAN+rVV10": -3.06, "optB88-vdW": -2.89, "BEEF-vdW": -2.33}, {"member": "R = benzyl", "rev-vdW-DF2": -3.11, "r²SCAN+rVV10": -3.48, "optB88-vdW": -3.39, "BEEF-vdW": -2.51}, {"member": "R = octyl", "rev-vdW-DF2": -3.15, "r²SCAN+rVV10": -3.52, "optB88-vdW": -3.54, "BEEF-vdW": -2.44}, {"member": "R = 1H,1H,2H,2H-perfluorodecyl", "rev-vdW-DF2": -3.17, "r²SCAN+rVV10": -3.64, "optB88-vdW": -3.73, "BEEF-vdW": -2.85}, {"member": "R = 11-aminoundecyl", "rev-vdW-DF2": -3.37, "r²SCAN+rVV10": -3.72, "optB88-vdW": -3.85, "BEEF-vdW": -2.76}, {"member": "R = 11-hydroxyundecyl", "rev-vdW-DF2": -3.36, "r²SCAN+rVV10": -3.69, "optB88-vdW": -3.84, "BEEF-vdW": -2.85}, {"member": "R = undec-10-enyl", "rev-vdW-DF2": -3.26, "r²SCAN+rVV10": -3.6, "optB88-vdW": -3.72, "BEEF-vdW": -2.73}, {"member": "R = undecyl", "rev-vdW-DF2": -3.29, "r²SCAN+rVV10": -3.61, "optB88-vdW": -3.74, "BEEF-vdW": -2.78}, {"member": "R = 12,12,12-trifluorododecyl", "rev-vdW-DF2": -3.42, "r²SCAN+rVV10": -3.77, "optB88-vdW": -3.93, "BEEF-vdW": -2.88}, {"member": "R = biphenyl-4-yl", "rev-vdW-DF2": -3.11, "r²SCAN+rVV10": -3.45, "optB88-vdW": -3.47, "BEEF-vdW": -2.59}, {"member": "R = dodecyl", "rev-vdW-DF2": -3.39, "r²SCAN+rVV10": -3.71, "optB88-vdW": -3.87, "BEEF-vdW": -2.85}, {"member": "R = octadecyl", "rev-vdW-DF2": -3.89, "r²SCAN+rVV10": -4.24, "optB88-vdW": -4.6, "BEEF-vdW": -3.16}], "agreement": {"margin": 0.1, "all methods": {"on_each_member's_sign": {"agree": 16, "disagree": 0}, "on_each_pair's_order": {"agree": 80, "disagree": 2, "too_close_to_tell": 38}}, "r²SCAN+rVV10 against rev-vdW-DF2": {"on_each_member's_sign": {"agree": 16, "disagree": 0}, "on_each_pair's_order": {"agree": 91, "disagree": 0, "too_close_to_tell": 29}, "mean_difference": -0.349, "mean_absolute_difference_as_percent_of_the_mean_size": 11.0, "mean_absolute_difference_in_changes_between_members_as_percent_of_their_mean_size": 11.7}, "optB88-vdW against rev-vdW-DF2": {"on_each_member's_sign": {"agree": 16, "disagree": 0}, "on_each_pair's_order": {"agree": 96, "disagree": 0, "too_close_to_tell": 24}, "mean_difference": -0.389, "mean_absolute_difference_as_percent_of_the_mean_size": 12.3, "mean_absolute_difference_in_changes_between_members_as_percent_of_their_mean_size": 52.8}, "BEEF-vdW against rev-vdW-DF2": {"on_each_member's_sign": {"agree": 16, "disagree": 0}, "on_each_pair's_order": {"agree": 82, "disagree": 2, "too_close_to_tell": 36}, "mean_difference": 0.508, "mean_absolute_difference_as_percent_of_the_mean_size": 16.0, "mean_absolute_difference_in_changes_between_members_as_percent_of_their_mean_size": 40.2}}}, {"quantity": "the change of work function, in eV", "methods_and_checks": ["Plane-wave PAW DFT in VASP 6.6.1, at 0 K with no vibrations. rev-vdW-DF2 relaxed the structures, and r²SCAN+rVV10, optB88-vdW and BEEF-vdW are single points on those. These calculations missed our marks against measured monolayers, as their changes of work function are off by 69 to 87%, mostly too negative, and their energies are unchecked. A second, harder search of 55 random layers found a packing over 0.1 eV lower for 3 of them, by up to 0.3 eV (16%). It moved their changes of work function, which depend strongly on the packing, by about 0.14 eV (12%) on average, and by up to 1.6 eV."], "members": [{"member": "R = ethyl", "rev-vdW-DF2": -1.42, "r²SCAN+rVV10": -1.43, "optB88-vdW": -1.42, "BEEF-vdW": -1.33}, {"member": "R = butyl", "rev-vdW-DF2": -1.53, "r²SCAN+rVV10": -1.53, "optB88-vdW": -1.53, "BEEF-vdW": -1.45}, {"member": "R = 1H,1H,2H,2H-perfluorohexyl", "rev-vdW-DF2": -0.39, "r²SCAN+rVV10": -0.38, "optB88-vdW": -0.38, "BEEF-vdW": -0.3}, {"member": "R = pentafluorophenyl", "rev-vdW-DF2": -0.58, "r²SCAN+rVV10": -0.6, "optB88-vdW": -0.57, "BEEF-vdW": -0.47}, {"member": "R = phenyl", "rev-vdW-DF2": -1.87, "r²SCAN+rVV10": -1.89, "optB88-vdW": -1.88, "BEEF-vdW": -1.79}, {"member": "R = benzyl", "rev-vdW-DF2": -1.32, "r²SCAN+rVV10": -1.31, "optB88-vdW": -1.32, "BEEF-vdW": -1.25}, {"member": "R = octyl", "rev-vdW-DF2": -1.33, "r²SCAN+rVV10": -1.33, "optB88-vdW": -1.33, "BEEF-vdW": -1.26}, {"member": "R = 1H,1H,2H,2H-perfluorodecyl", "rev-vdW-DF2": -1.52, "r²SCAN+rVV10": -1.52, "optB88-vdW": -1.52, "BEEF-vdW": -1.44}, {"member": "R = 11-aminoundecyl", "rev-vdW-DF2": -2.02, "r²SCAN+rVV10": -2.03, "optB88-vdW": -2.02, "BEEF-vdW": -1.92}, {"member": "R = 11-hydroxyundecyl", "rev-vdW-DF2": -2.05, "r²SCAN+rVV10": -2.06, "optB88-vdW": -2.05, "BEEF-vdW": -1.97}, {"member": "R = undec-10-enyl", "rev-vdW-DF2": -1.35, "r²SCAN+rVV10": -1.35, "optB88-vdW": -1.35, "BEEF-vdW": -1.27}, {"member": "R = undecyl", "rev-vdW-DF2": -1.46, "r²SCAN+rVV10": -1.46, "optB88-vdW": -1.45, "BEEF-vdW": -1.38}, {"member": "R = 12,12,12-trifluorododecyl", "rev-vdW-DF2": -1.16, "r²SCAN+rVV10": -1.15, "optB88-vdW": -1.15, "BEEF-vdW": -1.08}, {"member": "R = biphenyl-4-yl", "rev-vdW-DF2": -1.26, "r²SCAN+rVV10": -1.24, "optB88-vdW": -1.26, "BEEF-vdW": -1.18}, {"member": "R = dodecyl", "rev-vdW-DF2": -1.47, "r²SCAN+rVV10": -1.47, "optB88-vdW": -1.47, "BEEF-vdW": -1.4}, {"member": "R = octadecyl", "rev-vdW-DF2": -1.43, "r²SCAN+rVV10": -1.44, "optB88-vdW": -1.43, "BEEF-vdW": -1.35}], "agreement": {"margin": 0.3, "all methods": {"on_each_member's_sign": {"agree": 15, "disagree": 0, "too_close_to_tell": 1}, "on_each_pair's_order": {"agree": 64, "disagree": 0, "too_close_to_tell": 56}}, "r²SCAN+rVV10 against rev-vdW-DF2": {"on_each_member's_sign": {"agree": 16, "disagree": 0}, "on_each_pair's_order": {"agree": 64, "disagree": 0, "too_close_to_tell": 56}, "mean_difference": -0.00187, "mean_absolute_difference_as_percent_of_the_mean_size": 0.6, "mean_absolute_difference_in_changes_between_members_as_percent_of_their_mean_size": 2.7}, "optB88-vdW against rev-vdW-DF2": {"on_each_member's_sign": {"agree": 16, "disagree": 0}, "on_each_pair's_order": {"agree": 64, "disagree": 0, "too_close_to_tell": 56}, "mean_difference": 0.00188, "mean_absolute_difference_as_percent_of_the_mean_size": 0.2, "mean_absolute_difference_in_changes_between_members_as_percent_of_their_mean_size": 1.1}, "BEEF-vdW against rev-vdW-DF2": {"on_each_member's_sign": {"agree": 15, "disagree": 0, "too_close_to_tell": 1}, "on_each_pair's_order": {"agree": 64, "disagree": 0, "too_close_to_tell": 56}, "mean_difference": 0.0825, "mean_absolute_difference_as_percent_of_the_mean_size": 6.0, "mean_absolute_difference_in_changes_between_members_as_percent_of_their_mean_size": 2.3}}}]}